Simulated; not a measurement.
{"material": "Pn-3m SiC₂N₄(100) on P2/c ZnWO₄(010)", "family": "junctions of semiconductors and insulators", "design": {"substrate": "ZnWO4", "film": "SiC2N4", "fit": 1}, "method": "Our DFT code. r²SCAN+rVV10 with PAW at 480 eV and a dipole correction, on two stoichiometric slabs that meet at one interface, in vacuum. A metal's slab is about 12 Å thick, and another's about 18 to 22 Å, or less in the densest crystals. The learned potential PET-MAD, with D3, thins the strained film, relaxes each slab's far face, and searches the placings of a few stored endings. It moves a magnetic metal, and some other magnets, only as a whole, and those thin as a usual metal does. For up to three pairs of endings, DFT then relaxes up to 6 Å on each side of the interface, with the rest of the film rigid, and the same atoms of each slab alone. The values are those of the pair with the highest work of separation less the cost of its two cuts, which is the potential's less what the bare slabs gain in DFT. Band edges are the unstrained bulk crystals' in HSE06, plus spin–orbit shifts from r²SCAN in VASP where an element is as heavy as Cu (in a magnet, only with Se, Br, Te or I). They are lined up by the atoms' potentials in each slab's middle, and followed to the interface along any field there. Where a metal's carriers enter r²SCAN's own bands, they are read just behind the relaxed atoms. The crystals were relaxed once beforehand in VASP's r²SCAN+rVV10, and PET-MAD ranked their faces.", "check_against_measurements": {"summary": "The valence offsets were compared with published measurements on 103 pairs, whatever face was measured, and the conduction offsets on 40, many of them derived from measured gaps. They were 0.91 and 0.93 eV off (root mean square). Half of the valence offsets were within 0.38 eV, but 19 missed by over 1 eV, and the worst by 3.9 eV. Sorted afterwards, those with a face that is said to be made neutral by a partly filled plane, or with a warning of a field, did no better than predicting no change, and those with a gap of over 6 eV were about 1.2 eV off. The work and the dipole are unchecked. About a fifth of the library was added after this comparison: most of its magnets, ordered alloys and semimetals, every crystal of over 24 atoms, and those with Pr, Nd or a noble gas.", "properties": {"valence offset": {"bar": "missed, with a mean error in a change of 0.92 eV, against a bar of 0.35 and 1.76 for predicting no change", "least_change_taken_as_resolved": "0.95 eV"}, "conduction offset": {"bar": "missed, with a mean error in a change of 0.70 eV, against a bar of 0.35 and 1.42 for predicting no change", "least_change_taken_as_resolved": "0.95 eV"}}}, "no_result": "In the learned potential PET-MAD the two crystals' atoms mix at once, so the search found no abrupt interface.", "run_times": ["HSE06 band edges of a bulk crystal in our DFT code, 2 runs (12 to 14 atoms): 7 to 9 s each on 16 vCPUs (AMD EPYC).", "r²SCAN+rVV10 potentials and edges of a bulk crystal in our DFT code, 2 runs (12 to 14 atoms): 5 to 11 s each on 16 vCPUs (AMD EPYC, Intel Xeon)."]}